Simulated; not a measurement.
{"title": "Diffusion of Ar through RuO₂, as an interstitial", "series": ["Ar in conducting borides, oxides and phosphides, between the sites", "Light impurities in RuO₂, between the sites"], "method": "Plane-wave PAW DFT in VASP 6.6.1, in a neutral periodic cell of the ideal crystal, of fixed size, with no spin–orbit coupling. The supercells have no spin, though PBEsol tested the guest's main structures for a moment. The learned potentials PET-MAD-S 1.6 and PET-OMat-S 1.0 proposed structures and shaped the optimiser's steps, and give none of the values. r²SCAN relaxed them with quicker settings: a coarse 2×2×2 k-mesh, a smearing of 0.2 eV, a cutoff of 400 eV, and softer PAW datasets, some with fewer semicore shells. Those also gave the guest's force constants, by central differences with the host held still. Its final energies are single points at 500 eV, with the recommended or harder datasets, on a 5×5×5 mesh in the coarse mesh's density (Harris's energy), extrapolated from a smearing of 0.1 eV to none. For those each structure was given any symmetry that it had within 0.1 Å, and stretched to those datasets' lattice, which was relaxed at 800 eV. r²SCAN+rVV10, PBEsol and RPBE gave single points at those structures on the coarse mesh, stretched to each one's own lattice (for r²SCAN+rVV10 only to first order, by the pressure), and take r²SCAN's correction for the mesh and its force constants. Each relaxed its own gases and elements.", "search": "Between them the potentials found 25 forms and tried 88 paths. r²SCAN's runs on those that could matter numbered 29 for single points, 5 for relaxations and 8 for searches for saddles. Each new saddle that converged was followed down to its ends. Twenty random cases were searched again, harder and from another seed but with the same potentials. They gave no path that was over 0.02 eV (1%) lower. The guest may push out a host atom that stays near, but the crystal has no other defect. In a real film, grain boundaries are often much faster than the lattice.", "definitions": "A migration barrier is the highest saddle of the lowest path found on which the guest can travel without end in those directions, over its lowest form. Directions are on the conventional cell's three axes. The diffusivity is a lone interstitial's, from harmonic transition-state theory for each hop found, summed over the crystal's network of them. It counts only the guest's own vibrations, and leaves out the host's, tunnelling, recrossing, expansion, melting and changes of phase. The theory fails where a barrier is under a few kT, and an error of 0.1 eV is 0.75 decades at 400 °C. The activation energy and D₀ are those of the tangent to ln D against 1/kT. The permeability is the interstitials' steady flux times a film's thickness, with 1 bar of each named gas on one side and no guest on the other. It assumes a dilute solution, surfaces in equilibrium with the gases, and that no compound of the guest forms, so under a reactive gas it's only a coefficient, to be scaled down to the guest's real activity. A relaxation volume is the defect's swelling of the crystal at a fixed shape: the rise in the cell's pressure times its volume, over the bulk modulus for an even scaling of the perfect crystal. A free crystal's can differ much where the crystal is anisotropic or its atoms shift under pressure, and a small one even in sign. The strain energy is roughly what the even swelling would release, and hasn't been taken off.", "known_errors": "We found no sound measurement for this sort of guest and host, so these values are unchecked. In tests, a still finer mesh moved barriers by up to 0.04 eV (3%) in eight cases, harder datasets at 600 eV by up to 0.01 eV (1%) in six, and a self-consistent density by as much in five. The fine mesh's own correction can be 0.2 eV (about 10%), so the path that the coarse one chose may not be quite the lowest. The cell's size wasn't tested. Relaxation volumes come from the coarse mesh, and were up to 12% off for five interstitials, and probably about 20% for copper's vacancy, though one doubtful test gave 50%. A hop that seemed to lie well under the highest had only one single point, which can miss its top.", "doubts": ["In tests with spin in another program, r²SCAN gave this crystal moments, alone or around a vacancy, which are probably an error of that functional. These runs leave them out.", "Some of these results are doubtful; see the notes after them."], "host": {"name": "RuO₂", "structure": "rutile", "space_group": "P4_2/mnm (136)", "r²SCAN lattice constants, Å": [4.482, 4.482, 3.11], "r²SCAN bulk modulus, under a uniform stretch with no relaxation, GPa": 290, "supercell": "144 sites, about 13 Å or more from their images", "formation energy, eV per atom": {"r²SCAN": -1.17, "r²SCAN+rVV10": -1.22, "PBEsol": -1.11, "RPBE": -0.84}, "r²SCAN mean Bader charges, e": {"Ru": 1.82, "O": -0.91}}, "traps": "In r²SCAN, the O vacancy binds this guest by 5.64 eV. In r²SCAN, the Ru vacancy binds this guest by 5.03 eV. With vacancies in equilibrium, r²SCAN has at most about 10^-12 of the guests as interstitials at 400 °C. So a measured diffusivity would be that much lower, unless the guest moves faster with vacancies, which wasn't calculated. Such traps lower the effective diffusivity, but not the steady permeation by interstitials.", "values": {"migration barrier along [0 0 1], eV": {"static": {"r²SCAN": 0.7, "r²SCAN+rVV10": 0.51, "PBEsol": 0.57, "RPBE": 1.09}, "with zero-point energies": {"r²SCAN": 0.69, "r²SCAN+rVV10": 0.49, "PBEsol": 0.56, "RPBE": 1.08}}, "migration barrier in all three dimensions, eV": {"static": {"r²SCAN": 1.41, "r²SCAN+rVV10": 1.3, "PBEsol": 1.41, "RPBE": 1.61}, "with zero-point energies": {"r²SCAN": 1.39, "r²SCAN+rVV10": 1.29, "PBEsol": 1.4, "RPBE": 1.6}}, "agreement": "r²SCAN, r²SCAN+rVV10, PBEsol and RPBE put the lowest static barrier from 0.51 to 1.09 eV, a spread of 83% of r²SCAN's value. Only r²SCAN is at its own minimum and saddle, which may explain part of that.", "diffusivity in the fastest direction": {"direction, in r²SCAN at 400 °C": "along [0 0 1]", "log₁₀ D, with D in m²/s": {"100 °C": {"r²SCAN": -17.2, "r²SCAN+rVV10": -14.6, "PBEsol": -15.4, "RPBE": -22.5}, "400 °C": {"r²SCAN": -13.0, "r²SCAN+rVV10": -11.5, "PBEsol": -12.0, "RPBE": -15.9}, "800 °C": {"r²SCAN": -11.0, "r²SCAN+rVV10": -10.1, "PBEsol": -10.4, "RPBE": -12.9}}, "activation energy at 400 °C, eV": {"r²SCAN": 0.7, "r²SCAN+rVV10": 0.5, "PBEsol": 0.57, "RPBE": 1.09}, "log₁₀ D₀ at 400 °C, with D₀ in m²/s": {"r²SCAN": -7.7, "r²SCAN+rVV10": -7.7, "PBEsol": -7.7, "RPBE": -7.7}}, "diffusivity in the slowest direction": {"direction, in r²SCAN at 400 °C": "within the (0 0 1) plane", "log₁₀ D, with D in m²/s": {"100 °C": {"r²SCAN": -26.1, "r²SCAN+rVV10": -24.6, "PBEsol": -26.2, "RPBE": -28.9}, "400 °C": {"r²SCAN": -17.6, "r²SCAN+rVV10": -16.8, "PBEsol": -17.7, "RPBE": -19.1}, "800 °C": {"r²SCAN": -13.7, "r²SCAN+rVV10": -13.2, "PBEsol": -13.7, "RPBE": -14.6}}, "activation energy at 400 °C, eV": {"r²SCAN": 1.41, "r²SCAN+rVV10": 1.3, "PBEsol": 1.41, "RPBE": 1.61}, "log₁₀ D₀ at 400 °C, with D₀ in m²/s": {"r²SCAN": -7.1, "r²SCAN+rVV10": -7.1, "PBEsol": -7.1, "RPBE": -7.1}}, "log₁₀ of the permeability in the fastest direction, in atoms m⁻¹ s⁻¹": {"under Ar": {"100 °C": {"r²SCAN": -112.7, "r²SCAN+rVV10": -109.1, "PBEsol": -104.5, "RPBE": -114.0}, "400 °C": {"r²SCAN": -56.1, "r²SCAN+rVV10": -54.1, "PBEsol": -51.5, "RPBE": -56.8}, "800 °C": {"r²SCAN": -29.8, "r²SCAN+rVV10": -28.6, "PBEsol": -27.0, "RPBE": -30.3}}}}, "the lowest form, in r²SCAN": {"form": "The guest lies 0.88 Å from the nearest site, which is one of Ru. Site with no atom of its own within 0.7 Å: Ru (0.9 Å from the guest). An atom of Ru (2.3 Å from the guest) lies off the sites, or shares one.", "guest's nearest atoms' distances, Å": {"O": [2.23, 2.26, 2.26, 2.57, 2.6, 2.81, 2.81], "Ru": [2.33]}, "guest's Bader charge, e": 0.11, "guest's Bader volume, Å³": 14.7, "quanta of the guest's vibrations, meV": [30, 40, 41], "relaxation volume, Å³": 21.8, "strain energy of the fixed cell, eV": 0.29, "atoms around the guest (x y z from it, Å)": "O -0.51 2.17 0.00; O -0.15 -0.90 -2.07; O -0.15 -0.90 2.07; Ru 2.14 0.91 0.00; O -2.27 -1.20 0.00; O 2.40 -1.00 0.00; O 1.78 1.12 -1.86; O 1.78 1.12 1.86; O -0.54 -2.91 0.00; Ru -1.43 -2.10 -1.61; Ru -1.43 -2.10 1.61; Ru 0.78 0.18 3.21; Ru 0.78 0.18 -3.21; O -2.71 1.11 -1.54; O -2.71 1.11 1.54; Ru -1.43 2.59 -1.57; Ru -1.43 2.59 1.57"}, "the highest saddle for travel along [0 0 1], in r²SCAN": {"on a hop in which": "the guest moves 0.7 Å", "form": "The guest lies 1.63 Å from the nearest site, which is one of O.", "guest's nearest atoms' distances, Å": {"O": [2.25, 2.25, 2.38, 2.38, 2.47, 2.47], "Ru": [2.36, 2.36, 2.76, 2.76, 2.89, 2.89]}, "guest's Bader charge, e": 0.02, "guest's Bader volume, Å³": 12.6, "quanta of the guest's vibrations across the path, meV": [40, 49], "relaxation volume, Å³": 10.8, "strain energy of the fixed cell, eV": 0.07, "atoms around the guest (x y z from it, Å)": "O -1.85 1.27 -0.16; O 1.85 -1.27 -0.16; Ru 0.04 2.36 -0.14; Ru -0.04 -2.36 -0.14; O -1.06 -1.52 1.49; O 1.06 1.52 1.49; O -1.00 -1.44 -1.74; O 1.00 1.44 -1.74; Ru -2.36 0.05 1.43; Ru 2.36 -0.05 1.43; Ru -2.34 0.06 -1.70; Ru 2.34 -0.06 -1.70; O -3.18 -0.83 -0.14; O 3.18 0.83 -0.14; O 1.36 -0.90 2.94; O -1.36 0.90 2.94"}, "the highest saddle for travel in all three dimensions, in r²SCAN": {"on a hop in which": "the guest moves 1.41 Å and an atom of Ru moves 1.37 Å", "form": "The guest lies 1.55 Å from the nearest site, which is one of O. Site with no atom of its own within 0.7 Å: O (1.6 Å from the guest). An atom of O (2.3 Å from the guest) lies off the sites, or shares one.", "guest's nearest atoms' distances, Å": {"Ru": [2.2, 2.81, 2.81, 2.83], "O": [2.25, 2.26, 2.35, 2.35, 2.64, 2.64]}, "guest's Bader charge, e": 0.07, "guest's Bader volume, Å³": 13.2, "quanta of the guest's vibrations across the path, meV": [33, 51], "relaxation volume, Å³": 15.8, "strain energy of the fixed cell, eV": 0.15, "atoms around the guest (x y z from it, Å)": "Ru -2.15 -0.47 0.00; O -0.74 -2.13 0.00; O 1.68 1.51 0.00; O -0.80 1.05 -1.95; O -0.80 1.05 1.95; O 1.88 -1.05 -1.54; O 1.88 -1.05 1.54; Ru 0.59 2.23 -1.61; Ru 0.59 2.23 1.61; Ru 2.83 -0.15 0.00; Ru 0.49 -2.50 -1.54; Ru 0.49 -2.50 1.54; O -0.29 3.05 0.00; O -2.61 -1.11 -1.71; O -2.61 -1.11 1.71; O -3.14 1.18 0.00; O -0.34 -1.53 3.10; O -0.34 -1.53 -3.10"}, "path": {"about": "These hops can be repeated without end, with any steps between forms that differ by under 0.35 Å, which are taken to have no barrier and aren't listed. Energies here are r²SCAN's with the quicker settings, which can be 0.1 eV or more off, over form A, which is the lowest. A form with no energy wasn't fully relaxed in DFT, and its shape may be a learned potential's. A is in none of these hops, so the barrier includes their forms' height over it, and reaching them from A may cost more.", "forms": {"A": {"energy, eV": 0.0, "form": "The guest lies 0.88 Å from the nearest site, which is one of Ru. Site with no atom of its own within 0.7 Å: Ru (0.9 Å from the guest). An atom of Ru (2.3 Å from the guest) lies off the sites, or shares one.", "guest's nearest atoms' distances, Å": {"O": [2.23, 2.26, 2.26, 2.57, 2.6, 2.81, 2.81], "Ru": [2.33]}}, "B": {"energy, eV": 0.56, "form": "The guest lies 1.68 Å from the nearest site, which is one of O.", "guest's nearest atoms' distances, Å": {"O": [2.26, 2.27, 2.27, 2.3, 2.74, 2.78, 2.84, 2.93], "Ru": [2.43, 2.45, 2.52, 2.62]}}, "C": {"energy, eV": 0.57, "form": "The guest lies 1.62 Å from the nearest site, which is one of O.", "guest's nearest atoms' distances, Å": {"O": [2.25, 2.25, 2.42, 2.42, 2.42, 2.42], "Ru": [2.36, 2.36, 2.82, 2.82, 2.82, 2.82]}}}, "hops": [{"from": "B", "to": "C", "in which": "the guest moves 0.7 Å", "top, eV": 0.57}, {"from": "C", "to": "B", "in which": "the guest moves 0.7 Å", "top, eV": 0.57}]}, "notes_on_the_results": {"doubts": ["The fixed cell holds 0.29 eV of strain with the lowest interstitial, and in a larger one its energy would probably be lower by half of that or more."]}, "run_times": ["a perfect crystal, relaxed in r²SCAN in VASP, 3 runs (2 to 6 atoms): 171 to 613 s each on 32 vCPUs (AMD EPYC).", "a perfect crystal, relaxed in PBEsol in VASP, 2 runs (2 to 6 atoms): 61 to 317 s each on 32 vCPUs (AMD EPYC).", "a perfect crystal, relaxed in RPBE in VASP, 2 runs (2 to 6 atoms): 104 to 444 s each on 32 vCPUs (AMD EPYC).", "a perfect crystal, relaxed in r²SCAN+rVV10 in VASP, 2 runs (2 to 6 atoms): 169 to 562 s each on 32 vCPUs (AMD EPYC, Intel Xeon).", "a reference gas, relaxed in r²SCAN in VASP, with its vibrations, 2 runs (1 to 2 atoms): 55 to 478 s each on 16 vCPUs (AMD EPYC).", "a reference gas, relaxed in PBEsol in VASP, with its vibrations, 2 runs (1 to 2 atoms): 25 to 297 s each on 16 vCPUs (AMD EPYC, Intel Xeon).", "a reference gas, relaxed in RPBE in VASP, with its vibrations, 2 runs (1 to 2 atoms): 31 to 297 s each on 16 vCPUs (AMD EPYC).", "a reference gas, relaxed in r²SCAN+rVV10 in VASP, with its vibrations, 2 runs (1 to 2 atoms): 80 to 1,077 s each on 16 vCPUs (AMD EPYC, Intel Xeon).", "single points in r²SCAN and r²SCAN+rVV10 in VASP, with Bader charges by critic2, and r²SCAN's levels on the fine mesh, 6 runs (144 to 145 atoms): 7,766 to 17,709 s each on 32 vCPUs (AMD EPYC, Intel Xeon).", "a PBEsol single point in VASP, on the coarse mesh, 6 runs (144 to 145 atoms): 1,091 to 2,359 s each on 16 vCPUs (Intel Xeon).", "a RPBE single point in VASP, on the coarse mesh, 6 runs (144 to 145 atoms): 1,621 to 2,080 s each on 16 vCPUs (AMD EPYC, Intel Xeon).", "a search for forms and paths with the learned potential PET-MAD-S 1.6, which only proposes structures (145 atoms): 1,752 s on 8 vCPUs (AMD EPYC).", "a search for forms and paths with the learned potential PET-OMat-S 1.0, which only proposes structures (145 atoms): 655 s on 8 vCPUs (AMD EPYC).", "the choice of the next runs, with any further paths from the learned potential PET-MAD-S 1.6, 9 runs: 2 to 404 s each on 4 vCPUs (AMD EPYC, Intel Xeon).", "a r²SCAN single point in VASP, to screen a proposed structure, 29 runs (145 atoms): 860 to 3,195 s each on 16 vCPUs (AMD EPYC, Intel Xeon).", "a r²SCAN relaxation in VASP, with the guest's force constants, 5 runs (145 atoms): 3,014 to 9,261 s each on 32 vCPUs (AMD EPYC, Intel Xeon).", "a r²SCAN search for a saddle in VASP, with the guest's force constants and a descent to its ends, 6 runs (145 atoms): 5,508 to 16,571 s each on 32 vCPUs (AMD EPYC, Intel Xeon).", "a r²SCAN search for a saddle in VASP, from an elastic band, with the guest's force constants and a descent to its ends, 2 runs (145 atoms): 3,041 to 5,723 s each on 32 vCPUs (Intel Xeon).", "PBEsol single points in VASP, with and without spin, 2 runs (145 atoms): 2,572 to 2,663 s each on 16 vCPUs (AMD EPYC, Intel Xeon)."]}